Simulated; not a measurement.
{"formula": "La2Rh3Au4", "space_group": "Fmmm", "property": "magnetic ground state among collinear orders", "method": {"name": "r²SCAN", "program": "dft", "known_error": "On metals with no moment on V to Ni or in an f shell in our tests, it told rightly whether a magnet has a net moment or is an antiferromagnet in 4 of 7, gave moments to 7 of 18 that have no magnetic order, and made weak magnets' moments several times too large. Its competing phases and elements may have used any of our builds. Put on one zero, their energies agreed within 0.13 meV per atom in nine of ten, but about one magnetic run in fifty ended in another state."}, "notes": ["The moments are spins alone, and a site's is that within a sphere whose radius is about 0.4 of its atom's shortest bond.", "A label such as Rh1 counts that element's sites, in the structure's order.", "The values with spin–orbit coupling rest on a further run, with no atom moved and the spins started along c. All the others leave it out.", "The magnetic orders were compared without spin–orbit coupling, which is strong on Rh, and can change which is lowest.", "r²SCAN can give a metal moments that are too large, or that the real one lacks, and can choose the wrong order."], "caution": "Some of these results are doubtful; see the notes after them.", "structure": {"cell": {"a": 5.435, "b": 9.311, "c": 13.928}, "sites": [["La", "8i", 0, 0, 0.3745], ["Rh", "4a", 0, 0, 0], ["Rh", "8e", 0.25, 0.25, 0], ["Au", "16m", 0, 0.1625, 0.1686]], "relaxed_in": "r²SCAN", "starting_structure": "a guess, made by putting other elements into another crystal's structure, and relaxing or resizing it with learned potentials"}, "values": {"magnetic_order": "ferromagnetic", "kind_of_order_is_decided_in_this_method": false, "net_moment_μB_per_formula_unit": 1.34, "magnetisation_T": 0.089, "site_moments_μB": {"La": -0.04, "Rh1": 0.42, "Rh2": 0.52}, "spin_polarisation_at_fermi_level_percent": -37, "with_spin_orbit": {"sizes_of_spin_moments_μB": {"Rh": {"from": 0.4, "to": 0.51}}, "net_spin_moment_μB_per_formula_unit": 1.31}, "without_it_on_the_same_k_points": {"sizes_of_spin_moments_μB": {"Rh": 0.49}, "net_spin_moment_μB_per_formula_unit": 1.37}, "list_of_orders": [{"order": "parallel spins", "energy_meV_per_magnetic_atom": 0}, {"order": "spins opposed in none of the Rh2–Rh2 pairs at 4.66 Å, none of the Rh1–Rh2 pairs at 4.69 Å and all of the Rh2–Rh2 pairs at 6.96 Å", "energy_meV_per_magnetic_atom": 3.4}, {"order": "spins opposed in all of the Rh2–Rh2 pairs at 4.66 Å and none at 6.96 Å (0.4 μB on only 2/3 of the Rh)", "energy_meV_per_magnetic_atom": 8.6}]}, "ground_state": {"method": "r²SCAN", "program": "dft", "energy_above_hull_meV_per_atom": 0}, "notes_on_the_results": {"notes": ["By their coarse meshes of k-points, the list's energies can be several meV off.", "The polarisation is averaged over about 0.1 eV, and is negative since it favours the minority spin.", "In a separate calculation of its elastic constants at 0 K, a strain lowered the structure's energy, so it came out mechanically unstable. These values are for it undistorted.", "The magnetic order is undecided, since the lowest states are too close to rank with confidence. One of them has opposed spins and no net moment, and the values are for another.", "This is the lowest state found from 12 collinear starts. The list's distances and energies, per Rh, are from rougher runs with fewer k-points, on the structure relaxed from parallel spins. With the full k-points, and relaxed only where that promised a gain, the best other state lies 2.8 meV per Rh higher. The list leaves out further states, from +12.6 up."]}}